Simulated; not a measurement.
{"material": "P4₂/mnm SnO₂(100) on P-3m1 HfSe₂(0001)", "family": "junctions of semiconductors and insulators", "design": {"substrate": "HfSe2", "film": "SnO2", "fit": 1}, "method": "One abrupt interface between two stoichiometric slabs in vacuum, at 0 K, with the film strained to the substrate. Indices are on the axes of each space group's standard setting. Each crystal was relaxed beforehand in r²SCAN+rVV10 in VASP. The learned potential PET-MAD ranked its faces and endings, and with D3 chose the arrangement, and but for magnetic metals and some other magnets set the film's thinning and inner displacements and each slab's far face, which DFT holds as they are. r²SCAN+rVV10 in our DFT code (PAW, 480 eV, dipole correction) relaxed up to 6 Å on each side of the interface, and the same atoms of each slab alone, for up to three pairs of endings. The values are those of the pair with the highest work of separation less the cost of its two cuts, which is the potential's less what the bare slabs gain in DFT. Band edges are those of the unstrained bulk crystals in HSE06, plus any spin–orbit shift from r²SCAN in VASP, lined up by the atoms' potentials in each slab's middle, and followed to the interface along any field there.", "check_against_measurements": {"summary": "The valence offsets were compared with published measurements on 103 pairs, whatever face was measured, and the conduction offsets on 40, many of them derived from measured gaps. They were 0.91 and 0.93 eV off (root mean square). Half of the valence offsets were within 0.38 eV, but 19 missed by over 1 eV, and the worst by 3.9 eV. Sorted afterwards, those with a face that is said to be made neutral by a partly filled plane, or with a warning of a field, did no better than predicting no change, and those with a gap of over 6 eV were about 1.2 eV off. The work and the dipole are unchecked. About a fifth of the library was added after this comparison: most of its magnets, ordered alloys and semimetals, every crystal of over 24 atoms, and those with Pr, Nd or a noble gas.", "properties": {"valence offset": {"bar": "missed, with a mean error in a change of 0.92 eV, against a bar of 0.35 and 1.76 for predicting no change", "least_change_taken_as_resolved": "0.95 eV"}, "conduction offset": {"bar": "missed, with a mean error in a change of 0.70 eV, against a bar of 0.35 and 1.42 for predicting no change", "least_change_taken_as_resolved": "0.95 eV"}}}, "warnings": ["Nothing tests how far the two crystals would react in time, or whether this interface could be grown. Other faces, endings or oxygen contents can give very different values."], "caution": "Some of these results are doubtful; see the notes after them.", "substrate": {"formula": "HfSe2", "space_group": "P-3m1", "lattice_lengths_A": [3.755, 3.755, 6.19], "face": "(0001)", "cells_in_the_ending": 1, "outer_planes_before_relaxing": "Se, Hf at 1.6 Å", "on_the_relaxed_bare_face": "each element's outermost atom lies at a depth of 0.0 Å for Se and 1.6 Å for Hf", "hse06_gap_eV": 1.0, "r2scan_rvv10_gap_without_spin_orbit_coupling_eV": 0.78, "spin_orbit_coupling_included": true, "bare_ionisation_energy_eV": 5.87, "bare_electron_affinity_eV": 4.87}, "film": {"formula": "SnO2", "space_group": "P4_2/mnm", "lattice_lengths_A": [4.752, 4.752, 3.205], "face": "(100)", "cells_in_the_ending": 1, "outer_planes_before_relaxing": "O, Sn at 0.9 Å, O at 1.8 Å, O at 2.4 Å", "on_the_relaxed_bare_face": "each element's outermost atom lies at a depth of 0.0 Å for O and 1.0 Å for Sn", "note": "The lattice lengths are the unstrained crystal's, and the bare levels the strained film's.", "hse06_gap_eV": 2.85, "r2scan_rvv10_gap_without_spin_orbit_coupling_eV": 1.75, "spin_orbit_coupling_included": true, "bare_ionisation_energy_eV": 9.19, "bare_electron_affinity_eV": 6.34}, "fit": "4 cells of SnO₂(100) on 5 of HfSe₂(0001), with [001] along [1-100], in 61.0 Å² and 156 atoms; the film is strained by +1.5% and −1.2% in the plane and +0.0% along its normal", "values": {"valence_offset_eV": -2.7, "conduction_offset_eV": -0.85, "work_of_separation_J_per_m2": 0.32, "shortest_distance_across_A": 3.09, "interface_dipole_eV": 0.63, "alignment": "staggered (type II), with the lower conduction edge in SnO₂ and the higher valence edge in HfSe₂"}, "standard_errors": {"valence_offset_eV": 0.2, "conduction_offset_eV": 0.2, "interface_dipole_eV": 0.2}, "definitions": {"valence_offset_eV": "The film's valence edge less the substrate's.", "conduction_offset_eV": "The film's conduction edge less the substrate's.", "work_of_separation_J_per_m2": "The energy to part the interface into two relaxed slabs, with the film still strained.", "shortest_distance_across_A": "The shortest distance between an atom of the substrate and one of the film.", "interface_dipole_eV": "How far joining raises the film's levels against the substrate's, from where a common vacuum level puts them.", "standard_errors": "Rough allowances for tied endings, a field in a slab, charge in r²SCAN's bands or a semimetal's gap on the k-mesh. They aren't statistical, and leave out the method's own error."}, "search": ["the learned potential PET-MAD, with D3's dispersion, relaxed 32 placings, and has a work of separation of 0.31 J/m² for this one", "HfSe₂ ends, before relaxing and in one cell of its face, in Se, Hf at 1.6 Å", "SnO₂ ends, before relaxing and in one cell of its face, in O, Sn at 0.9 Å, O at 1.8 Å, O at 2.4 Å"], "other_endings": [], "bonding": "shortest distance across 3.09 Å (O–Se, the film's atom first); contacts within 1.17 times their covalent radii and 0.7 Å of both atoms' shortest: none", "structure": {"cell_A": [[0.0, 6.503, 0.0], [-9.387, -3.252, 0.0], [0.0, 0.0, 57.6]], "symbols": "Se Hf Se Se Hf Se Se Hf Se Se Hf Se Se Hf Se Se Hf Se Se Hf Se Se Hf Se Se Hf Se Se Hf Se Se Hf Se Se Hf Se Se Hf Se Se Hf Se Se Hf Se Se Hf Se Se Hf Se Se Hf Se Se Hf Se Se Hf Se O Sn O O Sn O O Sn O O Sn O O Sn O O Sn O O Sn O O Sn O O Sn O O Sn O O Sn O O Sn O O Sn O O Sn O O Sn O O Sn O O Sn O O Sn O O Sn O O Sn O O Sn O O Sn O O Sn O O Sn O O Sn O O Sn O O Sn O O Sn O O Sn O O Sn O O Sn O O Sn O", "substrate_atoms": 60, "positions_from_the_learned_potential_A": [[-5.63, 1.08, 7.27], [-7.51, -0.01, 8.83], [-7.51, 2.17, 10.38], [-5.63, 1.08, 13.48], [-7.51, 0.0, 15.04], [-7.51, 2.17, 16.59], [-5.63, 1.08, 19.67], [-7.51, 0.0, 21.23], [-7.51, 2.17, 22.78], [-5.64, 1.07, 25.87], [-7.52, -0.02, 27.44], [-7.52, 2.16, 28.95], [-1.88, 1.08, 7.27], [-3.76, -0.01, 8.83], [-3.76, 2.17, 10.38], [-1.88, 1.08, 13.48], [-3.75, 0.0, 15.04], [-3.75, 2.17, 16.59], [-1.88, 1.08, 19.67], [-3.75, 0.0, 21.23], [-3.75, 2.17, 22.78], [-1.88, 1.08, 25.86], [-3.76, -0.01, 27.43], [-3.76, 2.16, 28.98], [-3.76, 4.33, 7.27], [-5.64, 3.25, 8.83], [-5.63, -1.08, 10.38], [-3.75, 4.34, 13.48], [-5.63, 3.25, 15.04], [-5.63, -1.08, 16.59], [-3.75, 4.34, 19.67], [-5.63, 3.25, 21.23], [-5.63, -1.08, 22.78], [-3.76, 4.33, 25.87], [-5.64, 3.23, 27.43], [-5.63, -1.09, 28.98], [-7.51, -2.17, 7.27], [-0.0, 6.5, 8.83], [-0.0, 2.17, 10.38], [-7.51, -2.17, 13.48], [0.0, 0.0, 15.04], [-0.0, 2.17, 16.59], [-7.51, -2.17, 19.67], [0.0, 0.0, 21.23], [-0.0, 2.17, 22.78], [-7.51, -2.17, 25.87], [-0.0, 6.49, 27.43], [-0.01, 2.16, 29.0], [-0.0, 4.33, 7.27], [-1.88, 3.25, 8.83], [-1.88, 5.42, 10.38], [-0.0, 4.34, 13.48], [-1.88, 3.25, 15.04], [-1.88, 5.42, 16.59], [-0.0, 4.34, 19.67], [-1.88, 3.25, 21.23], [-1.88, 5.42, 22.78], [-0.0, 4.32, 25.87], [-1.89, 3.23, 27.43], [-1.88, 5.41, 28.95], [-4.88, -1.08, 50.33], [-4.29, 3.8, 49.31], [-3.2, -1.08, 48.44], [-5.62, 3.8, 47.78], [-6.57, -1.08, 46.9], [-2.79, 3.8, 45.99], [-5.13, -1.08, 45.44], [-4.23, 3.79, 44.53], [-3.34, -1.08, 43.59], [-5.68, 3.8, 43.09], [-6.57, -1.08, 42.15], [-2.77, 3.79, 41.22], [-5.12, -1.09, 40.71], [-4.23, 3.79, 39.78], [-3.34, -1.08, 38.84], [-5.68, 3.8, 38.34], [-6.57, -1.08, 37.4], [-2.78, 3.79, 36.47], [-5.14, -1.08, 35.93], [-4.22, 3.79, 35.03], [-3.28, -1.08, 34.12], [-5.54, 3.8, 33.48], [-6.63, -1.08, 32.63], [-2.51, 3.79, 31.59], [-0.19, 5.42, 50.33], [-8.98, 0.54, 49.31], [-7.89, 2.17, 48.44], [-0.92, 3.8, 47.78], [-1.87, 5.42, 46.9], [-7.48, 0.54, 45.99], [-0.44, 5.42, 45.44], [-8.92, 0.54, 44.53], [-8.03, 2.17, 43.59], [-0.99, 3.8, 43.09], [-1.88, 5.42, 42.15], [-7.47, 0.54, 41.22], [-0.42, 5.42, 40.71], [-8.92, 0.54, 39.78], [-8.03, 2.17, 38.84], [-0.99, 3.8, 38.34], [-1.88, 5.42, 37.4], [-7.47, 0.54, 36.47], [-0.45, 5.42, 35.93], [-8.91, 0.54, 35.03], [-7.97, 2.17, 34.13], [-0.85, 3.8, 33.48], [-1.93, 5.42, 32.63], [-7.22, 0.54, 31.59], [-4.88, 2.17, 50.33], [-4.29, 0.54, 49.31], [-3.2, 2.17, 48.44], [-5.62, 0.54, 47.78], [-6.57, 2.17, 46.9], [-2.79, 0.54, 45.99], [-5.13, 2.17, 45.44], [-4.23, 0.54, 44.53], [-3.34, 2.17, 43.59], [-5.68, 0.55, 43.09], [-6.57, 2.17, 42.15], [-2.77, 0.54, 41.22], [-5.12, 2.16, 40.71], [-4.23, 0.54, 39.78], [-3.34, 2.17, 38.84], [-5.68, 0.55, 38.34], [-6.57, 2.17, 37.4], [-2.78, 0.54, 36.47], [-5.14, 2.17, 35.93], [-4.22, 0.54, 35.03], [-3.28, 2.17, 34.13], [-5.54, 0.54, 33.48], [-6.63, 2.17, 32.63], [-2.5, 0.55, 31.57], [-0.19, 2.17, 50.33], [-8.98, -2.71, 49.31], [-7.89, -1.08, 48.44], [-0.92, 0.54, 47.78], [-1.87, 2.17, 46.9], [-7.48, 3.8, 45.99], [-0.44, 2.17, 45.44], [-8.92, -2.71, 44.53], [-8.03, -1.08, 43.59], [-0.99, 0.55, 43.09], [-1.88, 2.17, 42.15], [-7.47, 3.79, 41.22], [-0.42, 2.16, 40.71], [-8.92, -2.71, 39.78], [-8.03, -1.08, 38.84], [-0.99, 0.55, 38.34], [-1.88, 2.17, 37.4], [-7.47, 3.79, 36.47], [-0.45, 2.17, 35.93], [-8.91, -2.71, 35.04], [-7.97, -1.08, 34.13], [-0.85, 0.55, 33.49], [-1.93, 2.17, 32.63], [-7.21, 3.8, 31.58]], "relaxed_positions_A": [[-5.63, 1.08, 7.27], [-7.51, -0.01, 8.83], [-7.51, 2.17, 10.38], [-5.63, 1.08, 13.48], [-7.51, 0.0, 15.04], [-7.51, 2.17, 16.59], [-5.63, 1.08, 19.67], [-7.51, 0.0, 21.23], [-7.51, 2.17, 22.78], [-5.64, 1.06, 25.89], [-7.52, -0.02, 27.46], [-7.52, 2.16, 28.97], [-1.88, 1.08, 7.27], [-3.76, -0.01, 8.83], [-3.76, 2.17, 10.38], [-1.88, 1.08, 13.48], [-3.75, 0.0, 15.04], [-3.75, 2.17, 16.59], [-1.88, 1.08, 19.67], [-3.75, 0.0, 21.23], [-3.75, 2.17, 22.78], [-1.89, 1.08, 25.88], [-3.76, -0.01, 27.45], [-3.77, 2.15, 29.01], [-3.76, 4.33, 7.27], [-5.64, 3.25, 8.83], [-5.63, -1.08, 10.38], [-3.75, 4.34, 13.48], [-5.63, 3.25, 15.04], [-5.63, -1.08, 16.59], [-3.75, 4.34, 19.67], [-5.63, 3.25, 21.23], [-5.63, -1.08, 22.78], [-3.76, 4.33, 25.89], [-5.64, 3.23, 27.44], [-5.63, -1.1, 29.02], [-7.51, -2.17, 7.27], [-0.0, 6.5, 8.83], [-0.0, 2.17, 10.38], [-7.51, -2.17, 13.48], [0.0, 0.0, 15.04], [0.0, 2.17, 16.59], [-7.51, -2.17, 19.67], [0.0, 0.0, 21.23], [0.0, 2.17, 22.78], [-7.51, -2.17, 25.89], [-0.0, 6.49, 27.43], [-0.01, 2.15, 29.03], [-0.0, 4.33, 7.27], [-1.88, 3.25, 8.83], [-1.88, 5.42, 10.38], [0.0, 4.34, 13.48], [-1.88, 3.25, 15.04], [-1.88, 5.42, 16.59], [0.0, 4.34, 19.67], [-1.88, 3.25, 21.23], [-1.88, 5.42, 22.78], [-0.01, 4.31, 25.89], [-1.89, 3.23, 27.45], [-1.87, 5.41, 28.98], [-4.87, -1.08, 50.3], [-4.28, 3.8, 49.27], [-3.19, -1.08, 48.41], [-5.61, 3.8, 47.75], [-6.56, -1.08, 46.87], [-2.78, 3.8, 45.96], [-5.13, -1.08, 45.41], [-4.22, 3.8, 44.5], [-3.33, -1.08, 43.56], [-5.68, 3.8, 43.06], [-6.56, -1.08, 42.12], [-2.76, 3.79, 41.18], [-5.11, -1.09, 40.68], [-4.22, 3.8, 39.74], [-3.33, -1.08, 38.81], [-5.68, 3.8, 38.31], [-6.56, -1.08, 37.37], [-2.78, 3.8, 36.46], [-5.14, -1.08, 35.9], [-4.21, 3.8, 35.0], [-3.25, -1.08, 34.12], [-5.52, 3.8, 33.44], [-6.62, -1.08, 32.59], [-2.57, 3.79, 31.6], [-0.18, 5.42, 50.3], [-8.97, 0.55, 49.27], [-7.88, 2.17, 48.41], [-0.91, 3.8, 47.75], [-1.86, 5.42, 46.87], [-7.48, 0.55, 45.96], [-0.43, 5.42, 45.41], [-8.91, 0.55, 44.5], [-8.02, 2.18, 43.56], [-0.98, 3.8, 43.06], [-1.87, 5.42, 42.12], [-7.46, 0.54, 41.18], [-0.42, 5.42, 40.68], [-8.91, 0.55, 39.74], [-8.02, 2.18, 38.81], [-0.98, 3.8, 38.31], [-1.87, 5.42, 37.37], [-7.48, 0.54, 36.46], [-0.44, 5.42, 35.9], [-8.9, 0.55, 35.0], [-7.94, 2.17, 34.13], [-0.83, 3.8, 33.44], [-1.94, 5.42, 32.6], [-7.26, 0.55, 31.6], [-4.87, 2.17, 50.3], [-4.28, 0.55, 49.27], [-3.19, 2.17, 48.41], [-5.61, 0.55, 47.75], [-6.56, 2.17, 46.87], [-2.78, 0.55, 45.96], [-5.13, 2.17, 45.41], [-4.22, 0.55, 44.5], [-3.33, 2.18, 43.56], [-5.68, 0.55, 43.06], [-6.56, 2.17, 42.12], [-2.76, 0.54, 41.18], [-5.11, 2.17, 40.68], [-4.22, 0.55, 39.74], [-3.33, 2.18, 38.81], [-5.68, 0.55, 38.31], [-6.56, 2.17, 37.37], [-2.78, 0.55, 36.46], [-5.14, 2.17, 35.9], [-4.21, 0.55, 35.0], [-3.25, 2.17, 34.13], [-5.52, 0.55, 33.44], [-6.63, 2.17, 32.61], [-2.56, 0.55, 31.59], [-0.18, 2.17, 50.3], [-8.97, -2.71, 49.27], [-7.88, -1.08, 48.41], [-0.91, 0.55, 47.75], [-1.86, 2.17, 46.87], [-7.48, 3.8, 45.96], [-0.43, 2.17, 45.41], [-8.91, -2.71, 44.5], [-8.02, -1.08, 43.56], [-0.98, 0.55, 43.06], [-1.87, 2.17, 42.12], [-7.46, 3.79, 41.18], [-0.42, 2.17, 40.68], [-8.91, -2.71, 39.74], [-8.02, -1.08, 38.81], [-0.98, 0.55, 38.31], [-1.87, 2.17, 37.37], [-7.48, 3.8, 36.46], [-0.44, 2.17, 35.9], [-8.9, -2.7, 35.0], [-7.94, -1.08, 34.12], [-0.83, 0.54, 33.45], [-1.93, 2.17, 32.6], [-7.26, 3.8, 31.6]], "largest_force_eV_per_A": 0.026}, "notes_on_the_results": {"warnings": ["In r²SCAN's narrower gaps the two crystals' bands overlap, so charge that passes between them may make the offsets too small."]}, "run_times": ["structure search with the learned potential PET-MAD and D3 (156 atoms): 680 s on 16 vCPUs (AMD EPYC).", "r²SCAN+rVV10 potentials and edges of a bulk crystal in our DFT code, 2 runs (3 to 6 atoms): 3 to 6 s each on 16 vCPUs (AMD EPYC, Intel Xeon).", "HSE06 band edges of a bulk crystal in our DFT code, 2 runs (3 to 6 atoms): 5 to 6 s each on 16 vCPUs (AMD EPYC).", "r²SCAN+rVV10 relaxation of a slab in our DFT code, 3 runs (60 to 156 atoms): 55 to 785 s each on 16 vCPUs (AMD EPYC).", "r²SCAN+rVV10 single point of a slab in our DFT code, 3 runs (60 to 156 atoms): 93 to 245 s each on 16 vCPUs (AMD EPYC, Intel Xeon)."]}